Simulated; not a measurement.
{"formula": "Ba4GdPt3O12", "space_group": "C2/m", "property": "Bader charges", "method": {"name": "r²SCAN, with Bader's analysis of the density", "program": "our DFT code", "known_error": "In our tests on over 100 crystals, our DFT code's and VASP's mean charges of an element differed by 0.01 e in the median, and by about 0.3 e at most, in perchlorates, where our DFT code's match a calculation with all the electrons."}, "notes": ["Sites are numbered by element in the order of the structure's list, and are given only where an element's atoms differ by 0.05 e or more.", "A Bader charge is not an oxidation state: in a salt it's usually smaller, and in an alloy it also counts how the atoms share the space.", "Our own script averages the atoms' charges, and gives any maximum of the density on a bond between two like atoms of a non-metal or metalloid to those atoms.", "Electrons between the atoms, as in an electride, count as an atom's unless the density has a maximum there.", "The values leave out spin–orbit coupling.", "The remaining notes are on the crystal's structure and ground state.", "Without a U, r²SCAN can turn an insulating oxide or halide with moments into a metal.", "r²SCAN can choose the wrong magnetic order in a metal."], "caution": "The crystal's structure or ground state is in some doubt; see the notes after the results.", "values": {"mean_charges_e": {"Ba": 1.62, "Gd": 2.11, "Pt": 1.58, "O": -1.11}, "charges_of_unlike_sites_e": {"Pt1": 1.49, "Pt2": 1.62, "O1": -1.17, "O2": -1.04, "O3": -1.19, "O4": -1.03}, "mean_basin_volumes_Å3": {"Ba": 23.6, "Gd": 13.6, "Pt": 12.3, "O": 13.4}}, "structure": {"cell": {"a": 10.203, "b": 5.863, "c": 11.129, "beta": 113.54}, "sites": [["Ba", "4i", 0.1313, 0, 0.3737], ["Ba", "4i", 0.2739, 0, 0.8618], ["Gd", "2a", 0, 0, 0], ["Pt", "2d", 0, 0.5, 0.5], ["Pt", "4i", 0.4334, 0, 0.235], ["O", "4i", 0.2396, 0, 0.095], ["O", "4i", 0.376, 0, 0.6038], ["O", "8j", 0.0066, 0.2593, 0.8561], ["O", "8j", 0.1119, 0.2778, 0.6451]], "relaxed_in": "r²SCAN", "starting_structure": "a guess, made by putting other elements into another crystal's structure, and relaxing or resizing it with learned potentials"}, "ground_state": {"method": "r²SCAN", "program": "our DFT code", "energy_above_hull_meV_per_atom": 7, "magnetic_order": "ferromagnetic"}, "notes_on_the_results": {"notes": ["The remaining notes are on the crystal's structure and ground state.", "The ground state's Fermi level lies about 0.2 eV below a gap of about 2.3 eV, with 1 hole between them for every 20 atoms. A functional without exact exchange, or a high symmetry, can spread out a carrier that the real crystal traps."]}, "run_times": {"this_property": ["Our DFT code, r²SCAN single point with Bader charges (20 atoms, 576 k-points, spin-polarised): 6.4 min on 16 vCPUs (Intel Xeon)."]}}